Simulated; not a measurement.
{"property": "segregation of a dopant, solute or vacancy to a planar fault", "host": "Ge", "host_structure": "diamond-cubic", "fault": "intrinsic stacking fault on (1 1 1)", "guest": "V on a site of Ge, at a charge of +1", "series": ["Guests on sites of Ge at the intrinsic stacking fault on (1 1 1) in diamond-cubic Ge"], "definition": "A segregation energy is that of the cell with the guest at a site, less that with it at the reference, 12.7 Å from the fault's middle. A negative one means that the fault binds the guest. The cell has a uniform background of opposite charge, and no free carriers. The record is for this charge alone, which needn't be the stable one.", "method": "r²SCAN in VASP 6.6.1, with plane waves and PAW, in a fixed periodic cell of 192 sites, in which the faults lie 26 Å apart and the guest 13.9 Å from its images. The learned potential PET-MAD, which knows no charge, relaxed 20 starts, with the guest or its neighbours pushed off each site. r²SCAN relaxed every atom, from each ideal site, shaken and without symmetry. It took the PAW files Ge and V_sv, and our own optimiser moved the atoms. Any Bader charges are critic2's, on VASP's grid, and any moments are within the PAW spheres. The plane waves had a cutoff of 350 eV, with Gaussian smearing of 0.01 eV, and energies are taken to zero width. The k-mesh was 2×2×1, shifted off Γ. Each final structure was run with and without spin, unless it had closed shells and a gap of over 0.4 eV, and the lower state kept. HSE06 and PBEsol repeated the main sites as single points on r²SCAN's structures, at 350 and 350 eV. The structures were scaled by 1.004 for PBEsol, which brings the pure host to that functional's own volume. HSE06 began from r²SCAN's spin, at the one k-point (¼, ¼, ¼) and with a coarser grid for the orbitals, and its energies add r²SCAN's change from those to its own mesh and grid. There is no spin–orbit coupling, and no vibration or temperature. Neighbours are listed out to 3.00 Å, or to 1.22 times the nearest one's distance if that is more. The clean fault's and the perfect crystal's values are from smaller cells, with their own meshes and cutoffs. VASP's warning BRMIX is harmless where it comes from starting a charged cell with neutral atoms' densities.", "known_errors": "No segregation energy has been checked against a measurement. Wider or longer cells moved ten guests' energies by 0.003 eV (3%) on average, and at most by 0.019. A search with about three times the starts, and harder shakes, changed one of 32 cases drawn at random by over 0.01 eV: an interstitial H, by 0.08. None of those guests had a lone pair. Any checks and tests that are quoted were made in another program, our DFT code, on like cells. On 33 cases in semiconductors, the two programs' segregation energies differed on average by 0.005 eV (2%) in r²SCAN and 0.004 (2%) in HSE06, and at most by 0.04 of 1.5 eV.", "doubts": ["Some of these results are doubtful; see the notes after them."], "segregation_energy_on_the_site_nearest_the_fault's_middle_eV": {"r2SCAN": -0.036, "HSE06": -0.048, "PBEsol": -0.029}, "agreement": "The methods agree on the sign. They span 0.019, or 50% of their mean size.", "lowest_site_near_the_fault": {"height_ang": -3.71, "segregation_energy_eV": {"r2SCAN": -0.037, "HSE06": -0.039, "PBEsol": -0.037}}, "sites": [{"height_ang": -0.41, "segregation_energy_eV": {"r2SCAN": -0.036, "HSE06": -0.048, "PBEsol": -0.029}, "r2SCAN": {"without_the_guest": {"stacking": "hexagonal", "neighbours_ang": "3 Ge at 2.462, 1 Ge at 2.476"}, "neighbours_ang": "3 Ge at 2.485, 1 Ge at 2.491", "move_off_the_site_ang": 0.04, "bader_charge_e": 1.0, "moment_muB": 2.12, "gap_on_a_mesh_that_misses_the_band_edges_eV": 0.0}}, {"height_ang": -2.89, "segregation_energy_eV": {"r2SCAN": -0.014, "HSE06": -0.025, "PBEsol": -0.012}, "r2SCAN": {"without_the_guest": {"stacking": "hexagonal", "neighbours_ang": "3 Ge at 2.460, 1 Ge at 2.476"}, "neighbours_ang": "3 Ge at 2.476, 1 Ge at 2.481", "move_off_the_site_ang": 0.02, "bader_charge_e": 1.0, "moment_muB": 2.1, "gap_on_a_mesh_that_misses_the_band_edges_eV": 0.0}}, {"height_ang": -3.71, "segregation_energy_eV": {"r2SCAN": -0.037, "HSE06": -0.039, "PBEsol": -0.037}, "r2SCAN": {"without_the_guest": {"stacking": "cubic", "neighbours_ang": "4 Ge at 2.460"}, "neighbours_ang": "2 Ge at 2.476, 2 Ge at 2.479", "move_off_the_site_ang": 0.03, "bader_charge_e": 1.0, "moment_muB": 2.09, "gap_on_a_mesh_that_misses_the_band_edges_eV": 0.0}}, {"height_ang": -10.27, "segregation_energy_eV": {"r2SCAN": -0.002}, "r2SCAN": {"without_the_guest": {"stacking": "cubic", "neighbours_ang": "4 Ge at 2.459"}, "neighbours_ang": "1 Ge at 2.468, 3 Ge at 2.473", "move_off_the_site_ang": 0.0, "bader_charge_e": 1.0, "moment_muB": 2.1, "gap_on_a_mesh_that_misses_the_band_edges_eV": 0.0}}, {"height_ang": -12.73, "role": "the reference", "stands_at_eV": 0.0, "r2SCAN": {"without_the_guest": {"stacking": "cubic", "neighbours_ang": "4 Ge at 2.459"}, "neighbours_ang": "1 Ge at 2.468, 3 Ge at 2.474", "move_off_the_site_ang": 0.0, "bader_charge_e": 1.0, "moment_muB": 2.11, "gap_on_a_mesh_that_misses_the_band_edges_eV": 0.0}}], "clean_fault_r2SCAN": {"energy_mJ_per_m2": 77.3, "expansion_along_the_normal_ang": 0.038, "volume_for_each_site_ang3": 22.94}, "perfect_crystal_r2SCAN": {"space_group": "Fd-3m (227)", "unstrained_cell_to_which_the_indices_refer": {"a_ang": 5.68, "b_ang": 5.68, "c_ang": 5.68, "alpha": 90.0, "beta": 90.0, "gamma": 90.0}, "bulk_modulus_at_fixed_shape_and_sites_GPa": 73, "unstrained_gap_on_its_own_denser_mesh_eV": 0.37}, "structures_r2SCAN": {"about": "The atoms are those nearest the guest, in Å from it, with z along the fault's normal.", "cell_ang": [[12.049, -6.957, 0.0], [0.0, 13.913, 0.0], [0.0, 0.0, 26.272]], "at_a_height_of_-0.41_ang": ["V 0.000 0.000 0.000", "Ge 0.008 -2.351 0.803", "Ge -2.032 1.182 0.803", "Ge 2.038 1.177 0.800", "Ge 0.007 0.004 -2.491", "Ge 0.007 -2.342 3.258", "Ge -2.024 1.177 3.258", "Ge 2.039 1.177 3.257", "Ge -1.997 -3.497 -0.035", "Ge -4.027 0.019 -0.035", "Ge -2.024 3.485 -0.036", "Ge 2.006 -3.496 -0.036", "Ge 2.034 3.483 -0.035", "Ge 4.033 0.019 -0.035", "Ge 0.007 0.004 4.065", "Ge 0.005 -2.297 -3.356", "Ge -1.986 1.152 -3.357", "Ge 1.997 1.153 -3.358"], "at_the_reference": ["V 0.000 0.000 0.000", "Ge -0.001 -0.001 2.468", "Ge 2.021 1.166 -0.820", "Ge -0.004 -2.334 -0.822", "Ge -2.023 1.163 -0.822", "Ge 2.025 1.169 -3.268", "Ge 2.024 3.477 -0.004", "Ge -0.004 -2.344 -3.270", "Ge -2.031 1.168 -3.270", "Ge 4.024 0.013 -0.004", "Ge 1.994 -3.495 -0.006", "Ge -2.029 3.474 -0.006", "Ge 1.997 -1.156 3.301", "Ge -0.002 2.306 3.301", "Ge -1.999 -1.155 3.301", "Ge -2.002 -3.495 -0.005", "Ge -4.028 0.013 -0.005"]}, "notes_on_the_results": {"doubts": ["At some sites the cell has almost no gap, so a level is partly filled, and the guest needn't have the cell's charge."]}, "run_times": ["r²SCAN relaxation of the perfect crystal, in VASP (2 atoms): 169 s on 16 vCPUs (AMD EPYC).", "r²SCAN relaxation of a fault, with single points of it and of the perfect crystal, in VASP (16 atoms): 243 s on 32 vCPUs (AMD EPYC).", "a search of a guest's sites and forms on the learned potential PET-MAD (192 atoms): 94 s on 16 vCPUs (AMD EPYC).", "r²SCAN runs of the wide cell without a guest, in VASP, 2 runs (192 atoms): 565 to 1,916 s each on 32 vCPUs (AMD EPYC, Intel Xeon).", "r²SCAN relaxation and single point of a guest at one site, in VASP, 5 runs (192 atoms): 7,027 to 9,970 s each on 32 vCPUs (AMD EPYC).", "HSE06 single points on r²SCAN's structures, in VASP, 4 runs (192 atoms): 3,943 to 6,963 s each on 32 vCPUs (AMD EPYC, Intel Xeon).", "PBEsol search for the perfect crystal's volume, in VASP (2 atoms): 15 s on 16 vCPUs (AMD EPYC).", "PBEsol single points on r²SCAN's structures, in VASP, 4 runs (192 atoms): 1,287 to 2,170 s each on 32 vCPUs (AMD EPYC)."]}